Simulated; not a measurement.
{"material": "Fm-3m Ba₂MgWO₆(110) on Fm-3m KBr(110)", "family": "junctions of semiconductors and insulators", "design": {"substrate": "KBr", "film": "Ba2MgWO6", "fit": 1}, "method": "One abrupt interface between two stoichiometric slabs in vacuum, at 0 K, with the film strained to the substrate. Indices are on the axes of each space group's standard setting. Each crystal was relaxed beforehand in r²SCAN+rVV10 in VASP. The learned potential PET-MAD ranked its faces and endings, and with D3 chose the arrangement, and but for magnetic metals and some other magnets set the film's thinning and inner displacements and each slab's far face, which DFT holds as they are. r²SCAN+rVV10 in our DFT code (PAW, 480 eV, dipole correction) relaxed up to 6 Å on each side of the interface, and the same atoms of each slab alone, for up to three pairs of endings. The values are those of the pair with the highest work of separation less the cost of its two cuts, which is the potential's less what the bare slabs gain in DFT. Band edges are those of the unstrained bulk crystals in HSE06, plus any spin–orbit shift from r²SCAN in VASP, lined up by the atoms' potentials in each slab's middle, and followed to the interface along any field there.", "check_against_measurements": {"summary": "The valence offsets were compared with published measurements on 103 pairs, whatever face was measured, and the conduction offsets on 40, many of them derived from measured gaps. They were 0.91 and 0.93 eV off (root mean square). Half of the valence offsets were within 0.38 eV, but 19 missed by over 1 eV, and the worst by 3.9 eV. Sorted afterwards, those with a face that is said to be made neutral by a partly filled plane, or with a warning of a field, did no better than predicting no change, and those with a gap of over 6 eV were about 1.2 eV off. The work and the dipole are unchecked. About a fifth of the library was added after this comparison: most of its magnets, ordered alloys and semimetals, every crystal of over 24 atoms, and those with Pr, Nd or a noble gas.", "properties": {"valence offset": {"bar": "missed, with a mean error in a change of 0.92 eV, against a bar of 0.35 and 1.76 for predicting no change", "least_change_taken_as_resolved": "0.95 eV"}, "conduction offset": {"bar": "missed, with a mean error in a change of 0.70 eV, against a bar of 0.35 and 1.42 for predicting no change", "least_change_taken_as_resolved": "0.95 eV"}}}, "known_limit": "Our DFT code often warns that a k-mesh, which is shifted off Γ, lacks the crystal's symmetry. For 107 bulk crystals with that warning, the HSE06 gaps were within 0.1 eV of VASP's. Its effect on the slabs is untested.", "warnings": ["Nothing tests how far the two crystals would react in time, or whether this interface could be grown. Other faces, endings or oxygen contents can give very different values."], "caution": "Some of these results are doubtful; see the notes after them.", "substrate": {"formula": "KBr", "space_group": "Fm-3m", "lattice_lengths_A": [6.545, 6.545, 6.545], "face": "(110)", "cells_in_the_ending": 1, "outer_planes_before_relaxing": "KBr, KBr at 2.3 Å", "on_the_relaxed_bare_face": "each element's outermost atom lies at a depth of 0.0 Å for Br and 0.1 Å for K", "hse06_gap_eV": 5.52, "r2scan_rvv10_gap_without_spin_orbit_coupling_eV": 5.05, "spin_orbit_coupling_included": true, "bare_ionisation_energy_eV": 6.5, "bare_electron_affinity_eV": 0.98}, "film": {"formula": "Ba2MgWO6", "space_group": "Fm-3m", "lattice_lengths_A": [8.076, 8.076, 8.076], "face": "(110)", "cells_in_the_ending": 1, "outer_planes_before_relaxing": "O₂, Ba₂MgWO₂ at 1.4 Å, O₄ at 2.8 Å (the cut goes through a plane of O₄, and leaves it partly filled, with O₂)", "on_the_relaxed_bare_face": "each element's outermost atom lies at a depth of 0.0 Å for O, 1.1 Å for W, 1.3 Å for Ba and 1.6 Å for Mg", "note": "The lattice lengths are the unstrained crystal's, and the bare levels the strained film's.", "hse06_gap_eV": 4.29, "r2scan_rvv10_gap_without_spin_orbit_coupling_eV": 3.31, "spin_orbit_coupling_included": true, "bare_ionisation_energy_eV": 7.06, "bare_electron_affinity_eV": 2.77}, "fit": "2 cells of Ba₂MgWO₆(110) on 3 of KBr(110), with [001] along [1-1-2], in 90.9 Å² and 188 atoms; the film is strained by −0.7% and −0.7% in the plane and +0.6% along its normal", "values": {"valence_offset_eV": 0.32, "conduction_offset_eV": -0.91, "work_of_separation_J_per_m2": 0.5, "shortest_distance_across_A": 2.55, "interface_dipole_eV": 0.88, "alignment": "straddling (type I), with the lower conduction edge in Ba₂MgWO₆ and the higher valence edge in Ba₂MgWO₆"}, "standard_errors": {}, "definitions": {"valence_offset_eV": "The film's valence edge less the substrate's.", "conduction_offset_eV": "The film's conduction edge less the substrate's.", "work_of_separation_J_per_m2": "The energy to part the interface into two relaxed slabs, with the film still strained.", "shortest_distance_across_A": "The shortest distance between an atom of the substrate and one of the film.", "interface_dipole_eV": "How far joining raises the film's levels against the substrate's, from where a common vacuum level puts them."}, "search": ["the learned potential PET-MAD, with D3's dispersion, relaxed 32 placings, and has a work of separation of 0.55 J/m² for this one", "KBr ends, before relaxing and in one cell of its face, in KBr, KBr at 2.3 Å", "Ba₂MgWO₆ ends, before relaxing and in one cell of its face, in O₂, Ba₂MgWO₂ at 1.4 Å, O₄ at 2.8 Å (the cut goes through a plane of O₄, and leaves it partly filled, with O₂)"], "other_endings": [], "bonding": "shortest distance across 2.55 Å (O–K, the film's atom first); contacts within 1.17 times their covalent radii and 0.7 Å of both atoms' shortest: O–K 7.7 per nm² at 2.55–3.06 Å, Mg–Br 2.2 per nm² at 2.76–2.77 Å", "structure": {"cell_A": [[4.628, 6.545, 0.0], [-9.256, 6.545, 0.0], [0.0, 0.0, 51.84]], "symbols": "K Br K Br K Br K Br K Br K Br K Br K Br K Br K Br K Br K Br K Br K Br K Br K Br K Br K Br K Br K Br K Br K Br K Br K Br O O Ba Ba Mg W O O O O O O Ba Ba Mg W O O O O O O Ba Ba Mg W O O O O O O Ba Ba Mg W O O O O O O Ba Ba Mg W O O O O O O Ba Ba Mg W O O O O O O Ba Ba Mg W O O O O O O Ba Ba Mg W O O O O O O Ba Ba Mg W O O O O O O Ba Ba Mg W O O O O O O Ba Ba Mg W O O O O O O Ba Ba Mg W O O O O O O Ba Ba Mg W O O O O O O Ba Ba Mg W O O O O", "substrate_atoms": 48, "positions_from_the_learned_potential_A": [[-2.32, 9.81, 6.86], [-2.3, 6.54, 6.8], [0.01, 6.55, 9.03], [-4.63, 9.82, 9.07], [-2.31, 9.82, 11.4], [-2.31, 6.55, 11.4], [-4.63, 6.55, 13.71], [-0.0, 9.82, 13.71], [-2.31, 9.82, 16.02], [-2.31, 6.55, 16.02], [-4.63, 6.55, 18.34], [-4.63, 9.82, 18.34], [-2.28, 9.83, 20.89], [-2.41, 6.57, 20.67], [-4.48, 6.92, 23.11], [-4.27, 10.56, 24.1], [2.31, 3.27, 6.86], [-6.93, 6.54, 6.8], [-4.62, 6.55, 9.03], [-0.0, 3.27, 9.07], [2.31, 3.27, 11.4], [-6.94, 6.55, 11.4], [0.0, 0.0, 13.71], [-4.63, 9.82, 13.71], [2.31, 3.27, 16.02], [-6.94, 6.55, 16.02], [0.0, 0.0, 18.34], [-0.0, 3.27, 18.34], [2.35, 3.38, 20.54], [-6.73, 6.51, 20.74], [-8.26, 7.01, 23.5], [-0.03, 3.08, 22.36], [-2.32, 3.27, 6.86], [2.33, 6.54, 6.8], [-9.25, 6.55, 9.03], [-4.63, 3.27, 9.07], [-2.31, 3.27, 11.4], [2.31, 6.55, 11.4], [0.0, 6.55, 13.71], [-0.0, 3.27, 13.71], [-2.31, 3.27, 16.02], [2.31, 6.55, 16.02], [0.0, 6.55, 18.34], [-4.63, 3.27, 18.34], [-2.37, 3.12, 20.5], [2.25, 6.51, 20.66], [-0.87, 5.8, 23.4], [-0.94, 8.85, 24.2], [-1.21, 4.0, 45.04], [1.11, 2.35, 45.04], [-1.11, 1.67, 43.75], [1.01, 4.68, 43.75], [-4.68, 11.36, 43.46], [-6.99, 8.08, 43.94], [-5.84, 9.72, 43.8], [-8.15, 6.45, 43.8], [1.15, 2.32, 42.38], [-1.25, 4.02, 42.38], [3.33, 5.68, 42.29], [1.19, 7.2, 42.29], [-5.88, 9.65, 40.92], [-8.1, 6.51, 40.92], [-0.05, 3.17, 40.91], [2.26, 6.45, 40.86], [-1.26, 1.46, 40.88], [1.15, 4.88, 40.88], [1.16, 7.23, 39.52], [3.36, 5.66, 39.52], [-1.27, 4.03, 39.39], [1.17, 2.32, 39.39], [-1.21, 1.53, 38.02], [1.11, 4.81, 38.02], [-4.68, 11.35, 38.02], [-6.99, 8.08, 38.02], [-5.89, 9.66, 38.02], [-8.1, 6.51, 38.02], [1.16, 2.32, 36.65], [-1.26, 4.03, 36.65], [3.36, 5.66, 36.52], [1.17, 7.23, 36.52], [-5.84, 9.72, 35.15], [-8.15, 6.45, 35.15], [-0.05, 3.17, 35.15], [2.26, 6.45, 35.15], [-1.26, 1.48, 35.14], [1.16, 4.87, 35.14], [1.16, 7.23, 33.78], [3.36, 5.66, 33.77], [-1.27, 4.03, 33.65], [1.17, 2.32, 33.65], [-1.21, 1.53, 32.27], [1.11, 4.81, 32.27], [-4.68, 11.35, 32.27], [-6.99, 8.08, 32.27], [-5.89, 9.66, 32.27], [-8.1, 6.51, 32.27], [1.16, 2.32, 30.9], [-1.26, 4.03, 30.9], [3.38, 5.66, 30.73], [1.15, 7.23, 30.73], [-5.86, 9.67, 29.4], [-8.12, 6.48, 29.37], [-0.06, 3.17, 29.4], [2.26, 6.45, 29.39], [-1.26, 1.47, 29.4], [1.16, 4.88, 29.39], [1.2, 7.22, 27.95], [3.34, 5.68, 27.96], [-1.24, 4.04, 27.94], [1.13, 2.29, 27.96], [-1.12, 1.69, 26.58], [1.04, 4.66, 26.59], [-4.66, 11.32, 26.72], [-6.98, 8.07, 26.46], [-5.88, 9.64, 26.66], [-8.16, 6.47, 26.52], [1.12, 2.34, 25.33], [-1.2, 4.03, 25.3], [-5.84, 7.27, 45.04], [-3.51, 5.62, 45.04], [-5.74, 4.95, 43.75], [-3.62, 7.95, 43.75], [-0.05, 8.08, 43.46], [-2.36, 4.81, 43.94], [-1.21, 6.45, 43.8], [-3.52, 3.18, 43.8], [-3.48, 5.6, 42.38], [-5.88, 7.3, 42.38], [-1.29, 8.96, 42.29], [-3.43, 10.47, 42.29], [-1.25, 6.38, 40.92], [-3.47, 3.24, 40.92], [-4.68, 6.45, 40.91], [-2.37, 9.72, 40.86], [-5.88, 4.74, 40.88], [-3.47, 8.16, 40.88], [-3.47, 10.5, 39.52], [-1.26, 8.94, 39.52], [-5.89, 7.3, 39.39], [-3.46, 5.59, 39.39], [-5.84, 4.81, 38.02], [-3.52, 8.08, 38.02], [-0.05, 8.08, 38.02], [-2.37, 4.81, 38.02], [-1.26, 6.38, 38.02], [-3.47, 3.23, 38.02], [-3.47, 5.59, 36.65], [-5.89, 7.3, 36.65], [-1.27, 8.93, 36.52], [-3.46, 10.5, 36.52], [-1.21, 6.44, 35.15], [-3.52, 3.18, 35.15], [-4.68, 6.45, 35.15], [-2.37, 9.72, 35.15], [-5.89, 4.75, 35.14], [-3.47, 8.14, 35.14], [-3.47, 10.5, 33.78], [-1.26, 8.94, 33.77], [-5.89, 7.3, 33.65], [-3.46, 5.59, 33.65], [-5.84, 4.81, 32.27], [-3.52, 8.08, 32.27], [-0.05, 8.08, 32.27], [-2.37, 4.81, 32.27], [-1.26, 6.38, 32.27], [-3.47, 3.23, 32.27], [-3.47, 5.59, 30.9], [-5.89, 7.3, 30.9], [-1.25, 8.93, 30.75], [-3.48, 10.5, 30.75], [-1.24, 6.41, 29.37], [-3.49, 3.23, 29.37], [-4.68, 6.44, 29.38], [-2.36, 9.72, 29.42], [-5.88, 4.73, 29.41], [-3.48, 8.16, 29.4], [-3.43, 10.48, 27.99], [-1.28, 8.95, 28.0], [-5.9, 7.24, 27.92], [-3.47, 5.63, 27.89], [-5.78, 4.88, 26.47], [-3.56, 8.03, 26.53], [-0.07, 8.12, 26.71], [-2.37, 4.83, 26.42], [-1.19, 6.41, 26.53], [-3.48, 3.24, 26.58], [-3.43, 5.66, 25.17], [-5.91, 7.26, 25.2]], "relaxed_positions_A": [[-2.32, 9.81, 6.86], [-2.3, 6.54, 6.8], [0.01, 6.55, 9.03], [-4.63, 9.82, 9.07], [-2.31, 9.82, 11.4], [-2.31, 6.55, 11.4], [-4.63, 6.55, 13.71], [0.0, 9.82, 13.71], [-2.31, 9.82, 16.02], [-2.31, 6.55, 16.02], [-4.63, 6.55, 18.34], [-4.63, 9.82, 18.34], [-2.27, 9.83, 20.87], [-2.41, 6.57, 20.66], [-4.48, 6.95, 23.11], [-4.24, 10.54, 24.09], [2.31, 3.27, 6.86], [-6.93, 6.54, 6.8], [-4.62, 6.55, 9.03], [-0.0, 3.27, 9.07], [2.31, 3.27, 11.4], [-6.94, 6.55, 11.4], [0.0, 0.0, 13.71], [-4.63, 9.82, 13.71], [2.31, 3.27, 16.02], [-6.94, 6.55, 16.02], [0.0, 0.0, 18.34], [0.0, 3.27, 18.34], [2.36, 3.38, 20.55], [-6.72, 6.51, 20.74], [-8.25, 7.02, 23.5], [-0.02, 3.09, 22.35], [-2.32, 3.27, 6.86], [2.33, 6.54, 6.8], [-9.25, 6.55, 9.03], [-4.63, 3.27, 9.07], [-2.31, 3.27, 11.4], [2.31, 6.55, 11.4], [0.0, 6.55, 13.71], [0.0, 3.27, 13.71], [-2.31, 3.27, 16.02], [2.31, 6.55, 16.02], [0.0, 6.55, 18.34], [-4.63, 3.27, 18.34], [-2.37, 3.14, 20.51], [2.26, 6.52, 20.65], [-0.92, 5.79, 23.41], [-0.92, 8.85, 24.2], [-1.21, 4.0, 45.04], [1.11, 2.35, 45.04], [-1.11, 1.67, 43.75], [1.01, 4.67, 43.75], [-4.68, 11.35, 43.46], [-6.99, 8.08, 43.94], [-5.84, 9.72, 43.8], [-8.15, 6.45, 43.8], [1.15, 2.32, 42.38], [-1.26, 4.02, 42.38], [3.33, 5.68, 42.29], [1.19, 7.2, 42.29], [-5.88, 9.65, 40.92], [-8.1, 6.51, 40.92], [-0.05, 3.17, 40.91], [2.26, 6.45, 40.86], [-1.26, 1.46, 40.88], [1.15, 4.88, 40.88], [1.16, 7.23, 39.52], [3.36, 5.66, 39.52], [-1.27, 4.02, 39.39], [1.16, 2.32, 39.39], [-1.21, 1.53, 38.02], [1.1, 4.81, 38.02], [-4.68, 11.35, 38.02], [-7.0, 8.08, 38.02], [-5.89, 9.66, 38.02], [-8.1, 6.51, 38.02], [1.16, 2.32, 36.65], [-1.27, 4.03, 36.65], [3.36, 5.66, 36.52], [1.16, 7.23, 36.52], [-5.84, 9.72, 35.15], [-8.15, 6.45, 35.15], [-0.05, 3.17, 35.15], [2.26, 6.44, 35.15], [-1.26, 1.48, 35.14], [1.16, 4.87, 35.14], [1.16, 7.23, 33.77], [3.36, 5.66, 33.77], [-1.27, 4.02, 33.65], [1.16, 2.32, 33.65], [-1.21, 1.53, 32.27], [1.1, 4.81, 32.27], [-4.68, 11.35, 32.27], [-7.0, 8.08, 32.27], [-5.89, 9.66, 32.27], [-8.1, 6.51, 32.27], [1.16, 2.32, 30.9], [-1.27, 4.03, 30.9], [3.37, 5.66, 30.73], [1.14, 7.23, 30.72], [-5.87, 9.66, 29.39], [-8.12, 6.49, 29.36], [-0.06, 3.17, 29.4], [2.26, 6.45, 29.39], [-1.26, 1.47, 29.4], [1.16, 4.88, 29.39], [1.19, 7.22, 27.95], [3.34, 5.68, 27.96], [-1.24, 4.03, 27.94], [1.13, 2.29, 27.96], [-1.13, 1.67, 26.59], [1.03, 4.68, 26.6], [-4.66, 11.33, 26.72], [-6.98, 8.08, 26.45], [-5.88, 9.65, 26.65], [-8.16, 6.47, 26.51], [1.11, 2.34, 25.32], [-1.2, 4.02, 25.29], [-5.84, 7.27, 45.04], [-3.52, 5.62, 45.04], [-5.74, 4.94, 43.75], [-3.62, 7.95, 43.75], [-0.05, 8.08, 43.46], [-2.37, 4.81, 43.94], [-1.21, 6.45, 43.8], [-3.53, 3.17, 43.8], [-3.48, 5.6, 42.38], [-5.88, 7.3, 42.38], [-1.3, 8.96, 42.29], [-3.44, 10.47, 42.29], [-1.25, 6.38, 40.92], [-3.48, 3.24, 40.92], [-4.68, 6.45, 40.91], [-2.37, 9.72, 40.86], [-5.89, 4.74, 40.88], [-3.48, 8.15, 40.88], [-3.47, 10.5, 39.52], [-1.27, 8.93, 39.52], [-5.9, 7.3, 39.39], [-3.46, 5.59, 39.39], [-5.84, 4.81, 38.02], [-3.52, 8.08, 38.02], [-0.05, 8.08, 38.02], [-2.37, 4.81, 38.02], [-1.26, 6.38, 38.02], [-3.47, 3.23, 38.02], [-3.47, 5.59, 36.65], [-5.89, 7.3, 36.65], [-1.27, 8.93, 36.52], [-3.46, 10.5, 36.52], [-1.21, 6.44, 35.15], [-3.52, 3.18, 35.15], [-4.68, 6.44, 35.15], [-2.37, 9.72, 35.15], [-5.89, 4.75, 35.14], [-3.47, 8.14, 35.14], [-3.47, 10.5, 33.77], [-1.27, 8.93, 33.77], [-5.9, 7.3, 33.65], [-3.46, 5.59, 33.65], [-5.84, 4.81, 32.27], [-3.52, 8.08, 32.27], [-0.05, 8.08, 32.27], [-2.37, 4.81, 32.27], [-1.26, 6.38, 32.27], [-3.47, 3.23, 32.27], [-3.47, 5.59, 30.9], [-5.89, 7.3, 30.9], [-1.26, 8.93, 30.75], [-3.48, 10.51, 30.75], [-1.24, 6.4, 29.36], [-3.48, 3.23, 29.37], [-4.68, 6.44, 29.37], [-2.36, 9.72, 29.42], [-5.88, 4.73, 29.4], [-3.48, 8.16, 29.39], [-3.44, 10.48, 27.99], [-1.28, 8.95, 28.0], [-5.9, 7.25, 27.91], [-3.48, 5.63, 27.89], [-5.79, 4.88, 26.49], [-3.55, 8.02, 26.55], [-0.08, 8.12, 26.72], [-2.38, 4.82, 26.41], [-1.19, 6.41, 26.53], [-3.48, 3.24, 26.57], [-3.42, 5.66, 25.15], [-5.91, 7.26, 25.19]], "largest_force_eV_per_A": 0.038}, "notes_on_the_results": {"warnings": ["Ba₂MgWO₆'s bare levels, and so the dipole, are those of its partly filled plane, and may be far from a real surface's. So may the line-up, where the crystals hardly bond.", "The joined cell has rearranged, moving an atom of Br in KBr by 1.8 Å, and another search could end elsewhere."]}, "run_times": ["structure search with the learned potential PET-MAD and D3 (188 atoms): 456 s on 16 vCPUs (AMD EPYC).", "r²SCAN+rVV10 potentials and edges of a bulk crystal in our DFT code, 2 runs (2 to 10 atoms): 4 to 14 s each on 16 vCPUs (AMD EPYC).", "HSE06 band edges of a bulk crystal in our DFT code, 2 runs (2 to 10 atoms): 13 to 14 s each on 16 vCPUs (AMD EPYC, Intel Xeon).", "r²SCAN+rVV10 relaxation of a slab in our DFT code, 3 runs (48 to 188 atoms): 35 to 237 s each on 16 vCPUs (AMD EPYC).", "r²SCAN+rVV10 single point of a slab in our DFT code, 3 runs (48 to 188 atoms): 45 to 214 s each on 16 vCPUs (AMD EPYC, Intel Xeon)."]}